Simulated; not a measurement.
{"formula": "GaSnO(BO3)", "space_group": "Pnma", "property": "infrared spectrum", "method": {"name": "r²SCAN, from the harmonic vibrations at Γ and the Born charges", "program": "dft", "known_error": "In our tests of r²SCAN on 200 measured infrared and Raman lines of 41 crystals, half of the frequencies were within 1.6% and nine in ten within 7%, soft ones worst, but no intensity was compared with a measurement."}, "notes": ["By symmetry, the optical modes are 11Ag + 7B1g + 11B2g + 7B3g, seen in Raman spectra alone; 13B1u + 9B2u + 13B3u, seen in infrared spectra alone; and 10Au, seen in neither.", "Only a few kinds of bond are examined in naming a mode's motion, so it may also stretch others.", "The lines are at their harmonic, transverse frequencies. Stability away from Γ wasn't calculated. Intensities are areas, averaged over directions and for a mole of the formula as it's written. A relative one has the largest as 100, and is null where symmetry forbids the line. Brackets give the direction of the field that is absorbed. Only the main shares of the kinetic energy are given.", "The values leave out spin–orbit coupling.", "The remaining notes are on the crystal's structure and ground state.", "The gap in r²SCAN is typically 20 to 30% too narrow, by our tests."], "values": {"infrared_active_lines": 35, "strongest_line_cm-1": 1232, "its_intensity_km_per_mol": 1829, "total_intensity_km_per_mol": 6378, "highest_polar_longitudinal_frequency_cm-1": 1336, "lines": [{"frequency_cm-1": 84, "symmetry": "Ag", "relative_intensity": null, "raman_active": true, "kinetic_energy": "Sn 94%"}, {"frequency_cm-1": 88, "symmetry": "Au", "relative_intensity": null, "raman_active": false, "kinetic_energy": "Sn 83%"}, {"frequency_cm-1": 100, "symmetry": "B1g", "relative_intensity": null, "raman_active": true, "kinetic_energy": "Sn 91%"}, {"frequency_cm-1": 101, "symmetry": "B2u (∥ b)", "relative_intensity": 0, "raman_active": false, "kinetic_energy": "Ga 58%, Sn 31%"}, {"frequency_cm-1": 101, "symmetry": "B3u (∥ a)", "relative_intensity": 3, "raman_active": false, "kinetic_energy": "Sn 79%"}, {"frequency_cm-1": 106, "symmetry": "B1u (∥ c)", "relative_intensity": 1, "raman_active": false, "kinetic_energy": "Sn 81%"}, {"frequency_cm-1": 107, "symmetry": "Ag", "relative_intensity": null, "raman_active": true, "kinetic_energy": "Sn 62%, O 31%"}, {"frequency_cm-1": 107, "symmetry": "B3g", "relative_intensity": null, "raman_active": true, "kinetic_energy": "Sn 94%"}, {"frequency_cm-1": 120, "symmetry": "B3u (∥ a)", "relative_intensity": 6, "raman_active": false, "kinetic_energy": "Sn 51%, Ga 30%, O 17%"}, {"frequency_cm-1": 124, "symmetry": "Au", "relative_intensity": null, "raman_active": false, "kinetic_energy": "Ga 90%"}, {"frequency_cm-1": 129, "symmetry": "B2g", "relative_intensity": null, "raman_active": true, "kinetic_energy": "Sn 80%, O 19%"}, {"frequency_cm-1": 152, "symmetry": "B2g", "relative_intensity": null, "raman_active": true, "kinetic_energy": "Sn 96%"}, {"frequency_cm-1": 157, "symmetry": "Au", "relative_intensity": null, "raman_active": false, "kinetic_energy": "Ga 75%, O 25%"}, {"frequency_cm-1": 160, "symmetry": "B1u (∥ c)", "relative_intensity": 0, "raman_active": false, "kinetic_energy": "O 44%, Ga 42%"}, {"frequency_cm-1": 161, "symmetry": "B2u (∥ b)", "relative_intensity": 1, "raman_active": false, "kinetic_energy": "Ga 87%"}, {"frequency_cm-1": 195, "symmetry": "B1u (∥ c)", "relative_intensity": 1, "raman_active": false, "kinetic_energy": "Ga 46%, Sn 38%"}, {"frequency_cm-1": 207, "symmetry": "B2u (∥ b)", "relative_intensity": 2, "raman_active": false, "kinetic_energy": "O 61%, Ga 33%"}, {"frequency_cm-1": 208, "symmetry": "Au", "relative_intensity": null, "raman_active": false, "kinetic_energy": "Ga 80%"}, {"frequency_cm-1": 210, "symmetry": "Ag", "relative_intensity": null, "raman_active": true, "kinetic_energy": "O 50%, Sn 38%", "motion": "shifts BO₃ groups"}, {"frequency_cm-1": 219, "symmetry": "B2g", "relative_intensity": null, "raman_active": true, "kinetic_energy": "O 84%, Sn 15%", "motion": "turns BO₃ groups"}, {"frequency_cm-1": 222, "symmetry": "B2u (∥ b)", "relative_intensity": 0, "raman_active": false, "kinetic_energy": "Ga 63%, O 27%"}, {"frequency_cm-1": 224, "symmetry": "B3g", "relative_intensity": null, "raman_active": true, "kinetic_energy": "O 95%", "motion": "turns BO₃ groups"}, {"frequency_cm-1": 229, "symmetry": "B1g", "relative_intensity": null, "raman_active": true, "kinetic_energy": "O 94%", "motion": "turns BO₃ groups"}, {"frequency_cm-1": 241, "symmetry": "B3u (∥ a)", "relative_intensity": 4, "raman_active": false, "kinetic_energy": "Ga 56%, O 29%, Sn 15%"}, {"frequency_cm-1": 244, "symmetry": "Au", "relative_intensity": null, "raman_active": false, "kinetic_energy": "O 80%, Ga 18%", "motion": "turns BO₃ groups"}, {"frequency_cm-1": 254, "symmetry": "B3u (∥ a)", "relative_intensity": 0, "raman_active": false, "kinetic_energy": "O 68%, B 17%", "motion": "shifts BO₃ groups"}, {"frequency_cm-1": 256, "symmetry": "B1u (∥ c)", "relative_intensity": 7, "raman_active": false, "kinetic_energy": "O 64%, Ga 18%, B 16%", "motion": "shifts BO₃ groups"}, {"frequency_cm-1": 287, "symmetry": "B2g", "relative_intensity": null, "raman_active": true, "kinetic_energy": "O 77%, B 20%", "motion": "shifts BO₃ groups"}, {"frequency_cm-1": 305, "symmetry": "B3u (∥ a)", "relative_intensity": 20, "raman_active": false, "kinetic_energy": "O 76%, Ga 17%"}, {"frequency_cm-1": 314, "symmetry": "Ag", "relative_intensity": null, "raman_active": true, "kinetic_energy": "O 95%"}, {"frequency_cm-1": 315, "symmetry": "B1u (∥ c)", "relative_intensity": 4, "raman_active": false, "kinetic_energy": "O 47%, Ga 43%"}, {"frequency_cm-1": 320, "symmetry": "B3g", "relative_intensity": null, "raman_active": true, "kinetic_energy": "O 88%", "motion": "shifts BO₃ groups"}, {"frequency_cm-1": 321, "symmetry": "B1g", "relative_intensity": null, "raman_active": true, "kinetic_energy": "O 85%"}, {"frequency_cm-1": 324, "symmetry": "B3u (∥ a)", "relative_intensity": 16, "raman_active": false, "kinetic_energy": "O 59%, Ga 39%"}, {"frequency_cm-1": 329, "symmetry": "B3u (∥ a)", "relative_intensity": 0, "raman_active": false, "kinetic_energy": "Ga 78%, O 22%"}, {"frequency_cm-1": 332, "symmetry": "Ag", "relative_intensity": null, "raman_active": true, "kinetic_energy": "O 83%, B 15%", "motion": "shifts BO₃ groups"}, {"frequency_cm-1": 335, "symmetry": "B2u (∥ b)", "relative_intensity": 39, "raman_active": false, "kinetic_energy": "O 71%, Ga 16%"}, {"frequency_cm-1": 335, "symmetry": "B1u (∥ c)", "relative_intensity": 6, "raman_active": false, "kinetic_energy": "Ga 52%, O 39%"}, {"frequency_cm-1": 343, "symmetry": "Au", "relative_intensity": null, "raman_active": false, "kinetic_energy": "O 77%", "motion": "shifts BO₃ groups"}, {"frequency_cm-1": 353, "symmetry": "Ag", "relative_intensity": null, "raman_active": true, "kinetic_energy": "O 100%"}, {"frequency_cm-1": 371, "symmetry": "B2g", "relative_intensity": null, "raman_active": true, "kinetic_energy": "O 83%, B 16%", "motion": "shifts BO₃ groups"}, {"frequency_cm-1": 374, "symmetry": "B3g", "relative_intensity": null, "raman_active": true, "kinetic_energy": "O 95%", "motion": "turns BO₃ groups"}, {"frequency_cm-1": 383, "symmetry": "B1u (∥ c)", "relative_intensity": 23, "raman_active": false, "kinetic_energy": "O 54%, Ga 35%", "motion": "stretches Ga–O"}, {"frequency_cm-1": 394, "symmetry": "Au", "relative_intensity": null, "raman_active": false, "kinetic_energy": "O 92%", "motion": "turns BO₃ groups"}, {"frequency_cm-1": 408, "symmetry": "B2u (∥ b)", "relative_intensity": 0, "raman_active": false, "kinetic_energy": "O 96%", "motion": "turns BO₃ groups"}, {"frequency_cm-1": 411, "symmetry": "B1g", "relative_intensity": null, "raman_active": true, "kinetic_energy": "O 98%", "motion": "turns BO₃ groups"}, {"frequency_cm-1": 425, "symmetry": "B3u (∥ a)", "relative_intensity": 1, "raman_active": false, "kinetic_energy": "O 76%"}, {"frequency_cm-1": 440, "symmetry": "B2g", "relative_intensity": null, "raman_active": true, "kinetic_energy": "O 92%"}, {"frequency_cm-1": 459, "symmetry": "B1u (∥ c)", "relative_intensity": 3, "raman_active": false, "kinetic_energy": "O 90%"}, {"frequency_cm-1": 509, "symmetry": "B3g", "relative_intensity": null, "raman_active": true, "kinetic_energy": "O 99%", "motion": "stretches Ga–O"}, {"frequency_cm-1": 511, "symmetry": "Ag", "relative_intensity": null, "raman_active": true, "kinetic_energy": "O 99%", "motion": "stretches Ga–O"}, {"frequency_cm-1": 544, "symmetry": "B2g", "relative_intensity": null, "raman_active": true, "kinetic_energy": "O 93%", "motion": "stretches Ga–O"}, {"frequency_cm-1": 558, "symmetry": "B1u (∥ c)", "relative_intensity": 6, "raman_active": false, "kinetic_energy": "O 82%", "motion": "stretches Ga–O"}, {"frequency_cm-1": 561, "symmetry": "Au", "relative_intensity": null, "raman_active": false, "kinetic_energy": "O 86%", "motion": "stretches Ga–O"}, {"frequency_cm-1": 572, "symmetry": "B1g", "relative_intensity": null, "raman_active": true, "kinetic_energy": "O 96%", "motion": "stretches Ga–O"}, {"frequency_cm-1": 582, "symmetry": "B2u (∥ b)", "relative_intensity": 11, "raman_active": false, "kinetic_energy": "O 86%", "motion": "stretches Ga–O"}, {"frequency_cm-1": 588, "symmetry": "B3u (∥ a)", "relative_intensity": 6, "raman_active": false, "kinetic_energy": "O 83%, Ga 16%", "motion": "stretches Ga–O"}, {"frequency_cm-1": 646, "symmetry": "B3u (∥ a)", "relative_intensity": 4, "raman_active": false, "kinetic_energy": "B 51%, O 49%", "motion": "bends BO₃ groups"}, {"frequency_cm-1": 646, "symmetry": "B1u (∥ c)", "relative_intensity": 0, "raman_active": false, "kinetic_energy": "O 90%", "motion": "bends BO₃ groups"}, {"frequency_cm-1": 647, "symmetry": "Ag", "relative_intensity": null, "raman_active": true, "kinetic_energy": "O 50%, B 50%", "motion": "bends BO₃ groups"}, {"frequency_cm-1": 650, "symmetry": "B1g", "relative_intensity": null, "raman_active": true, "kinetic_energy": "O 93%", "motion": "bends BO₃ groups"}, {"frequency_cm-1": 654, "symmetry": "B2g", "relative_intensity": null, "raman_active": true, "kinetic_energy": "O 74%, B 26%", "motion": "bends BO₃ groups"}, {"frequency_cm-1": 663, "symmetry": "B2u (∥ b)", "relative_intensity": 1, "raman_active": false, "kinetic_energy": "O 92%", "motion": "bends BO₃ groups"}, {"frequency_cm-1": 678, "symmetry": "Au", "relative_intensity": null, "raman_active": false, "kinetic_energy": "O 92%", "motion": "bends BO₃ groups"}, {"frequency_cm-1": 690, "symmetry": "B1u (∥ c)", "relative_intensity": 8, "raman_active": false, "kinetic_energy": "B 75%, O 25%", "motion": "bends BO₃ groups"}, {"frequency_cm-1": 692, "symmetry": "B3g", "relative_intensity": null, "raman_active": true, "kinetic_energy": "O 93%", "motion": "bends BO₃ groups"}, {"frequency_cm-1": 693, "symmetry": "Ag", "relative_intensity": null, "raman_active": true, "kinetic_energy": "O 62%, B 37%", "motion": "bends BO₃ groups"}, {"frequency_cm-1": 694, "symmetry": "B3u (∥ a)", "relative_intensity": 4, "raman_active": false, "kinetic_energy": "O 61%, B 38%", "motion": "bends BO₃ groups"}, {"frequency_cm-1": 717, "symmetry": "B2g", "relative_intensity": null, "raman_active": true, "kinetic_energy": "B 54%, O 45%", "motion": "bends BO₃ groups"}, {"frequency_cm-1": 951, "symmetry": "B2g", "relative_intensity": null, "raman_active": true, "kinetic_energy": "O 100%", "motion": "stretches B–O symmetrically"}, {"frequency_cm-1": 956, "symmetry": "B3u (∥ a)", "relative_intensity": 0, "raman_active": false, "kinetic_energy": "O 99%", "motion": "stretches B–O symmetrically"}, {"frequency_cm-1": 963, "symmetry": "Ag", "relative_intensity": null, "raman_active": true, "kinetic_energy": "O 99%", "motion": "stretches B–O symmetrically"}, {"frequency_cm-1": 964, "symmetry": "B1u (∥ c)", "relative_intensity": 0, "raman_active": false, "kinetic_energy": "O 99%", "motion": "stretches B–O symmetrically"}, {"frequency_cm-1": 1222, "symmetry": "Au", "relative_intensity": null, "raman_active": false, "kinetic_energy": "B 75%, O 25%", "motion": "stretches B–O antisymmetrically"}, {"frequency_cm-1": 1228, "symmetry": "B1g", "relative_intensity": null, "raman_active": true, "kinetic_energy": "B 74%, O 26%", "motion": "stretches B–O antisymmetrically"}, {"frequency_cm-1": 1231, "symmetry": "B3g", "relative_intensity": null, "raman_active": true, "kinetic_energy": "B 75%, O 25%", "motion": "stretches B–O antisymmetrically"}, {"frequency_cm-1": 1232, "symmetry": "B2u (∥ b)", "relative_intensity": 100, "raman_active": false, "kinetic_energy": "B 75%, O 25%", "motion": "stretches B–O antisymmetrically"}, {"frequency_cm-1": 1252, "symmetry": "Ag", "relative_intensity": null, "raman_active": true, "kinetic_energy": "B 75%, O 25%", "motion": "stretches B–O antisymmetrically"}, {"frequency_cm-1": 1282, "symmetry": "B3u (∥ a)", "relative_intensity": 34, "raman_active": false, "kinetic_energy": "B 72%, O 27%", "motion": "stretches B–O antisymmetrically"}, {"frequency_cm-1": 1286, "symmetry": "B1u (∥ c)", "relative_intensity": 36, "raman_active": false, "kinetic_energy": "B 75%, O 25%", "motion": "stretches B–O antisymmetrically"}, {"frequency_cm-1": 1347, "symmetry": "B2g", "relative_intensity": null, "raman_active": true, "kinetic_energy": "B 71%, O 29%", "motion": "stretches B–O antisymmetrically"}]}, "structure": {"cell": {"a": 7.317, "b": 5.842, "c": 7.918}, "sites": [["Ga", "4a", 0, 0, 0], ["Sn", "4c", 0.0953, 0.25, 0.3589], ["B", "4c", 0.278, 0.25, 0.7699], ["O", "4c", 0.1655, 0.25, 0.908], ["O", "4c", 0.4018, 0.25, 0.3738], ["O", "8d", 0.1637, 0.5456, 0.2001]], "relaxed_in": "r²SCAN", "starting_structure": "a guess, made by putting other elements into another crystal's structure, and relaxing or resizing it with learned potentials"}, "ground_state": {"method": "r²SCAN", "program": "dft", "energy_above_hull_meV_per_atom": 0, "magnetic_order": "none"}, "notes_on_the_results": {"notes": ["The Born charges, as means over directions and each element's atoms, are 3.32 for Ga, 2.98 for Sn, 2.35 for B and −2.16 for O. A line's dipole needn't follow from the mean Born charges, since their principal values run from 0.88 to 3.40 for B and from −3.27 to −1.15 for O."]}, "run_times": {"this_property": ["r²SCAN DFPT Γ-point phonons, permittivity and Born charges with their ground state (28 atoms, 36 k-points, further k-points of its own for the field's response): 55 s on 16 vCPUs (AMD EPYC)."]}}